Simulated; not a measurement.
{"series": "Adsorption of the hydrides of C, N, O and F on fluorinated anatase TiO₂(101), with 5.2 terminal F and 5.2 bridging F per nm²", "what_changes": "the element", "about": "These values are gathered from the members' own records, and the series may have further members that aren't given here. A pair of members is compared in the methods that have both. The methods disagree on it if two put it in opposite orders, each by more than any stated margin, and it's otherwise too close to tell if one is within that margin. Signs are counted likewise. A percentage is null where the mean size is within the margin. Agreement between methods doesn't show that they're right.", "quantities": [{"quantity": "adsorption energy, in eV", "methods_and_checks": ["Plane-wave PAW DFT, with one adsorbate in a periodic slab's cell. A learned potential proposed the poses, r²SCAN+rVV10 relaxed the best, and the other functionals took its lowest structure, which they relaxed again on metals and left as it was elsewhere, so another form may be lower in them. Each value is for the lowest structure found in which the adsorbate stays whole, counted from the clean slab and the free adsorbate, and is negative for binding. A member that reacted in every start, or in effect in its lowest structure, is missing. Reactions weren't searched for and no barrier was calculated, so a member with no remark on a lower product may be only metastable too. Members can also differ in their cell, as each one's coverage shows, and unlike surfaces in their slab's thickness and in how fully they're ended."], "members": [{"member": "CH4", "note": "0.9 per nm²; no bond to the surface; its class is unchecked against measurements", "r²SCAN+rVV10": -0.13, "rev-vdW-DF2": -0.1, "RPBE-D3": -0.14, "HSE06-D3": -0.16, "ωB97M-V": -0.13}, {"member": "NH3", "note": "0.9 per nm²; N bonded to the surface's Ti at 2.24 Å, hydrogen-bonded; its class is unchecked against measurements", "r²SCAN+rVV10": -0.77, "rev-vdW-DF2": -0.65, "RPBE-D3": -0.66, "HSE06-D3": -0.66, "ωB97M-V": -0.7}, {"member": "H2O", "note": "0.9 per nm²; O bonded to the surface's Ti at 2.25 Å, hydrogen-bonded; its class is unchecked against measurements", "r²SCAN+rVV10": -0.39, "rev-vdW-DF2": -0.26, "RPBE-D3": -0.21, "HSE06-D3": -0.21, "ωB97M-V": -0.31}, {"member": "HF", "note": "0.9 per nm²; hydrogen-bonded; its class is unchecked against measurements", "r²SCAN+rVV10": -0.26, "rev-vdW-DF2": -0.19, "RPBE-D3": -0.18, "HSE06-D3": -0.2, "ωB97M-V": -0.22}], "agreement": {"margin": 0.05, "all methods": {"on_each_member's_sign": {"agree": 4, "disagree": 0}, "on_each_pair's_order": {"agree": 3, "disagree": 0, "too_close_to_tell": 3}}, "rev-vdW-DF2 against r²SCAN+rVV10": {"on_each_member's_sign": {"agree": 4, "disagree": 0}, "on_each_pair's_order": {"agree": 6, "disagree": 0}, "mean_difference": 0.0875, "mean_absolute_difference_as_percent_of_the_mean_size": 22.6, "mean_absolute_difference_in_changes_between_members_as_percent_of_their_mean_size": 17.1}, "RPBE-D3 against r²SCAN+rVV10": {"on_each_member's_sign": {"agree": 4, "disagree": 0}, "on_each_pair's_order": {"agree": 4, "disagree": 0, "too_close_to_tell": 2}, "mean_difference": 0.09, "mean_absolute_difference_as_percent_of_the_mean_size": 24.5, "mean_absolute_difference_in_changes_between_members_as_percent_of_their_mean_size": 29.3}, "HSE06-D3 against r²SCAN+rVV10": {"on_each_member's_sign": {"agree": 4, "disagree": 0}, "on_each_pair's_order": {"agree": 3, "disagree": 0, "too_close_to_tell": 3}, "mean_difference": 0.08, "mean_absolute_difference_as_percent_of_the_mean_size": 24.5, "mean_absolute_difference_in_changes_between_members_as_percent_of_their_mean_size": 33.2}, "ωB97M-V against r²SCAN+rVV10": {"on_each_member's_sign": {"agree": 4, "disagree": 0}, "on_each_pair's_order": {"agree": 6, "disagree": 0}, "mean_difference": 0.0475, "mean_absolute_difference_as_percent_of_the_mean_size": 12.3, "mean_absolute_difference_in_changes_between_members_as_percent_of_their_mean_size": 13.2}}}]}